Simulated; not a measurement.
{"formula": "La7Pd2S2", "space_group": "Imm2", "property": "a calculation that gave no result", "of": {"calculation": "the analysis of the Fermi level"}, "method": {"name": "the analysis of the Fermi level, for the crystal as relaxed in r²SCAN", "program": "dft"}, "caution": "The crystal's structure or ground state is in some doubt; see the notes after the results.", "structure": {"cell": {"a": 4.048, "b": 16.12, "c": 9.667}, "sites": [["La", "2a", 0, 0, 0], ["La", "4d", 0, 0.1102, 0.4013], ["La", "4d", 0, 0.3172, 0.5997], ["La", "4d", 0, 0.3692, 0.2284], ["Pd", "4d", 0, 0.2441, 0.9056], ["S", "2a", 0, 0, 0.6808], ["S", "2b", 0, 0.5, 0.7382]], "relaxed_in": "r²SCAN", "starting_structure": "a guess, made by putting other elements into a structure that a learned potential had relaxed, and scaling its cell"}, "ground_state": {"method": "r²SCAN", "program": "dft", "energy_above_hull_meV_per_atom": 127, "magnetic_order": "antiferromagnetic"}, "notes_on_the_results": {"notes": ["The DFT code has no result, since this run didn't finish.", "The remaining notes are on the crystal's structure and ground state.", "DFT often gives a metal weak moments that the real one lacks, so this one's may not be real.", "In its magnetic order, a distortion shifts atoms by up to 0.06 Å, which is averaged out in the structure that is given."]}, "run_times": {"this_calculation": ["r²SCAN single point with density of states, with its SCF unconverged, 2 runs (44 atoms, 243 k-points, 1,024-point k-mesh for the density of states, spin-polarised): 3.8 to 6.1 h each on 32 vCPUs (AMD EPYC).", "r²SCAN single point with density of states, out of memory (44 atoms, 243 k-points, 1,024-point k-mesh for the density of states, spin-polarised): 6 s on 32 vCPUs (AMD EPYC).", "Together these used 316 vCPU-hours."]}}